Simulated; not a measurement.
{"property": "nucleation of a metal on a surface: a small cluster, flat against heaped", "metal": "Co", "atoms": 5, "substrate": "bare monoclinic ZrO₂(-111)", "series": ["Co clusters on bare monoclinic ZrO₂(-111), by the number of atoms", "Clusters of 5 atoms on bare monoclinic ZrO₂(-111), by the metal", "Clusters of 5 Co atoms, by the substrate"], "slab": "The slab was cut from the bulk crystal, with 3 trilayers, of which the lowest is held. Its back is bare and relaxed. Its cell has 108 atoms.", "method": "Plane-wave PAW DFT, with a dipole correction, a 2×2 k-mesh and 0.03 eV of Gaussian smearing, from which the energies are extrapolated to none. r²SCAN+rVV10 (cutoff 570 eV) chose the structures. PBEsol (510 eV) and rev-vdW-DF2 (510 eV) relaxed those again wherever they give a value, with no wider search. All are on r²SCAN+rVV10's lattice. In the DFT code each final energy had a search for lower electronic states with collinear spins, which doesn't try every magnetic order. There is no spin–orbit, zero-point or thermal term, and no vibrations were calculated. The free atom is in each method's lowest state, which needn't be the real atom's.", "search": "The learned potentials PET-MAD-S v1.6.0 and PET-OMat-S v1.0.0 (with D3) and a third one relaxed 470 random, grown and altered starts, and any that split or came within 4.3 Å of its periodic image was dropped. r²SCAN+rVV10 at 450 eV on a 1×1 k-mesh shifted off Γ began to relax 27 of their low structures, and went on with 9, of which 3 had the full settings. A potential also chose some of the relaxations' steps, but every structure here ends on DFT's own forces (at most 0.06 eV/Å, or 0.08 in the other relaxed methods).", "definitions": "A cluster is heaped if an atom sits on top of others, or stands over 1.2 Å above one and clearly further from the slab, so an upright one counts. Any other is called flat, and can be tilted, puckered or even three-dimensional. Either may be a saddle. One under which a bond of the slab has parted counts apart, as reacted. Reactions, alloying and defects weren't searched for. But for their difference, the energies are of the lower of flat and heaped, and a positive binding is a gain.", "known_errors": "This method missed our own marks against measurements. In r²SCAN+rVV10, dimers' binding on metals had a median error of 47% (0.09 eV; always guessing the measured median gives 34%), too strong in 6 of 14, with the right sign in 10 of 11 changes over 0.1 eV. Lone atoms' binding, nearly all on metals, had a median error of 26% (0.53 eV; always guessing the measured median gives 15%), too strong in 21 of 26, with the right sign in 48 of 62 changes over 0.1 eV. Whether the flat cluster of six is the lower gave the observed wetting in 50 of 59 pairs, and wrongly said 'wets' in 9 and 'does not wet' in 0, while guessing that metals alone are wetted gets 50. No nitride, silica or passivated face was among these. A search of twice the effort from another seed, on 25 random pairs of this sort, ended over 0.1 eV lower for 8 of 129 structures and as much higher for 1 (by at most 1.2 eV, or 11% of that one's binding against free atoms). It found 6 forms that the first hadn't, and missed 3. With a denser mesh (and a metal one layer thicker) or a wider sheet, the binding per atom of 12 clusters of four against free atoms moved by at most 0.09 eV (2%). Heaped less flat moved by at most 0.11 eV (10% of its mean size), but for one case whose new search missed the lowest heap, by 2.0 eV.", "doubts": ["Some of these results are doubtful; see the notes after them."], "note": "Its flat form's atoms differ in height by 1.2 Å, so that form isn't a level layer.", "energies_eV": {"heaped less flat, for the whole cluster (positive if flat is lower)": {"r²SCAN+rVV10": -0.02, "PBEsol": -0.22, "rev-vdW-DF2": -0.23}, "binding per atom, against lone adatoms": {"r²SCAN+rVV10": 1.12, "PBEsol": 1.8, "rev-vdW-DF2": 1.62}, "binding of the last atom, against a lone adatom": {"r²SCAN+rVV10": 1.56, "PBEsol": 2.44, "rev-vdW-DF2": 2.17}, "energy per atom over the bulk metal": {"r²SCAN+rVV10": 1.71, "PBEsol": 1.89, "rev-vdW-DF2": 1.77}, "binding per atom, against free atoms": {"r²SCAN+rVV10": 3.18, "PBEsol": 3.93, "rev-vdW-DF2": 3.41}, "binding against two clusters, of 3 and 2 atoms": {"r²SCAN+rVV10": 1.51, "PBEsol": 2.56, "rev-vdW-DF2": 2.33}}, "agreement_on_the_sign": {"heaped less flat, for the whole cluster (positive if flat is lower)": "too close to tell, as a value is within 0.05 eV of zero", "binding per atom, against lone adatoms": "all 3 methods agree"}, "structures_in_r²SCAN+rVV10": {"surface_cell_ang": [[11.97, 0.0], [-4.98, 11.11]], "flat": {"shape": "three-dimensional", "raised_atoms": 0, "distances_between_neighbours_ang": [2.24, 2.26, 2.3, 2.32, 2.39, 2.46, 2.62], "each_atom's_nearest_in_the_slab_ang": ["Zr 3.03, O 3.39", "O 1.92", "O 2.07", "O 1.90", "O 1.93, O 2.07"], "heights_over_the_clean_slab's_highest_atom_but_H_ang": [1.65, 1.06, 1.0, 0.97, 0.49], "largest_move_of_a_slab_atom_but_H_ang": 0.44, "bader_charge_e": 0.51, "atoms'_Hirshfeld_moments_muB": [2.4, 2.2, 2.2, 2.1, 2.1], "moment_of_the_cell_muB": 11.0, "highest_filled_and_lowest_empty_level_on_the_mesh_from_the_vacuum_eV": [-4.24, -3.47], "binding_within_the_cluster_lifted_off_and_frozen_eV": 9.56, "binding_of_that_frozen_cluster_to_the_slab_eV": 6.32, "distance_to_its_periodic_image_ang": 8.3, "atoms_from_its_middle_ang": ["Co -0.76 -0.17 0.62", "Co 1.38 -0.76 0.03", "Co 1.12 1.54 -0.04", "Co -0.52 -2.31 -0.06", "Co -1.21 1.70 -0.54"], "nearest_slab_atoms_ang": ["O -1.52 -3.64 -0.99", "O 2.24 -1.17 -1.64", "O -0.98 3.56 -1.02", "O -1.17 1.23 -2.56", "O 2.03 2.85 -1.36", "Zr 0.00 -0.61 -2.28", "Zr 0.23 2.82 -2.59", "Zr -3.15 0.53 -2.18", "O -3.69 2.70 -1.57", "Zr 3.21 0.85 -1.87", "O -1.96 -1.24 -2.37", "O 0.52 -2.64 -2.96", "O 1.33 0.94 -3.12", "Zr -3.18 -2.86 -1.98", "Zr -0.47 -4.59 -2.53", "O 1.37 -4.71 -1.50"]}, "heaped": {"shape": "three-dimensional", "raised_atoms": 1, "distances_between_neighbours_ang": [2.2, 2.21, 2.25, 2.36, 2.41, 2.54, 2.75, 2.76, 2.96], "each_atom's_nearest_in_the_slab_ang": ["O 1.91", "O 1.99", "O 2.05, O 2.08", "Zr 3.84", "O 2.03, O 2.14"], "heights_over_the_clean_slab's_highest_atom_but_H_ang": [0.93, 1.1, 0.53, 2.33, 0.72], "largest_move_of_a_slab_atom_but_H_ang": 0.37, "bader_charge_e": 0.61, "atoms'_Hirshfeld_moments_muB": [1.7, 1.9, 1.7, 2.0, 1.9], "moment_of_the_cell_muB": 9.0, "highest_filled_and_lowest_empty_level_on_the_mesh_from_the_vacuum_eV": [-3.85, -3.11], "binding_within_the_cluster_lifted_off_and_frozen_eV": 9.75, "binding_of_that_frozen_cluster_to_the_slab_eV": 6.15, "distance_to_its_periodic_image_ang": 9.0, "atoms_from_its_middle_ang": ["Co 1.15 -0.66 -0.19", "Co 1.33 1.54 -0.02", "Co -0.92 1.11 -0.59", "Co -0.47 -0.16 1.21", "Co -1.10 -1.83 -0.40"], "nearest_slab_atoms_ang": ["O 2.15 -1.42 -1.62", "O 2.09 2.72 -1.43", "O -1.49 -3.71 -1.06", "O -1.13 0.97 -2.63", "O -1.01 3.13 -1.09", "O -1.89 -1.46 -2.35", "Zr 0.10 -0.81 -2.53", "Zr 0.26 2.59 -2.63", "Zr 3.24 0.65 -1.91", "Zr -3.12 0.34 -2.27", "Zr -3.20 -3.08 -2.07", "O -3.70 2.45 -1.65", "O 0.56 -2.86 -3.07", "O 1.41 0.76 -3.25"]}}, "lone_adatom": {"binding_against_the_free_atom_eV": {"r²SCAN+rVV10": 2.06, "PBEsol": 2.12, "rev-vdW-DF2": 1.79}, "in_r²SCAN+rVV10": {"each_atom's_nearest_in_the_slab_ang": ["O 1.92"], "heights_over_the_clean_slab's_highest_atom_but_H_ang": [0.76], "largest_move_of_a_slab_atom_but_H_ang": 0.19, "bader_charge_e": 0.2, "atoms'_Hirshfeld_moments_muB": [2.7], "moment_of_the_cell_muB": 3.0, "highest_filled_and_lowest_empty_level_on_the_mesh_from_the_vacuum_eV": [-4.47, -2.85]}}, "free_atom's_unpaired_electrons": {"r²SCAN+rVV10": 3.0, "PBEsol": 3.0, "rev-vdW-DF2": 3.0, "HSE06+D3(BJ)": 3.0}, "bulk_metal_cohesive_energy_eV": {"r²SCAN+rVV10": 4.89, "PBEsol": 5.82, "rev-vdW-DF2": 5.17}, "fcc_Co_over_the_hcp_that_is_the_reference_eV": {"r²SCAN+rVV10": -0.04, "PBEsol": 0.02, "rev-vdW-DF2": 0.02}, "clean_slab_in_r²SCAN+rVV10": {"band_edges_from_the_vacuum_on_a_2x2_mesh_through_Gamma_eV": [-6.85, -2.73]}, "other_runs": "Those of the lone adatom, the clean slab and the other references are in this pair's record of two atoms, and each smaller cluster's in its own.", "notes_on_the_results": {"doubts": ["With 1 Co a reacted structure lies lower in r²SCAN+rVV10, so the intact ones that the energies use are only metastable.", "The program questioned the state or energy of the flat cluster of 4 in HSE06+D3(BJ) (dispersion_reference_change) and the heaped cluster of 4 in HSE06+D3(BJ) (dispersion_reference_change)."]}, "run_times": ["relaxations with a learned potential, and not DFT, 5 runs (113 atoms): 2 to 25 s each on one shared H100.", "search for a cluster's structures on the learned potential PET-MAD-S v1.6.0 (113 atoms): 786 s on 8 vCPUs (AMD EPYC).", "search for a cluster's structures on the learned potential PET-OMat-S v1.0.0 (113 atoms): 394 s on 8 vCPUs (Intel Xeon).", "r²SCAN+rVV10 points of a first look at a cluster, in the DFT code, 10 runs (113 atoms): 302 to 833 s each on 8 vCPUs (AMD EPYC, AMD EPYC 9755, Intel Xeon).", "r²SCAN+rVV10 points of a first look at a cluster (first steps chosen on PET-MAD-S v1.6.0, corrected to them), in the DFT code, 11 runs (113 atoms): 254 to 1,427 s each on 8 vCPUs (AMD EPYC, AMD EPYC 9755, Intel Xeon).", "r²SCAN+rVV10 points of a first look at a cluster (first steps chosen on PET-OMat-S v1.0.0, corrected to them), in the DFT code, 6 runs (113 atoms): 385 to 1,194 s each on 8 vCPUs (AMD EPYC, AMD EPYC 9755, Intel Xeon).", "r²SCAN+rVV10 points that relax a cluster (first steps chosen on PET-MAD-S v1.6.0, corrected to them), in the DFT code, 3 runs (113 atoms): 907 to 1,478 s each on 8 vCPUs (Intel Xeon).", "r²SCAN+rVV10 points that relax a cluster, in the DFT code, 3 runs (113 atoms): 645 to 988 s each on 8 vCPUs (Intel Xeon).", "r²SCAN+rVV10 points that relax a cluster (first steps chosen on PET-OMat-S v1.0.0, corrected to them), in the DFT code, 3 runs (113 atoms): 557 to 947 s each on 8 vCPUs (AMD EPYC, Intel Xeon).", "r²SCAN+rVV10 points that relax a cluster, with the search for lower states, in the DFT code, 2 runs (113 atoms): 2,628 to 3,440 s each on 16 vCPUs (Intel Xeon).", "r²SCAN+rVV10 points that relax a cluster, with the search for lower states (first steps chosen on PET-OMat-S v1.0.0, corrected to them), in the DFT code (113 atoms): 2,611 s on 16 vCPUs (Intel Xeon).", "PBEsol points that relax a cluster, with the search for lower states, in the DFT code (113 atoms): 1,643 s on 16 vCPUs (Intel Xeon).", "rev-vdW-DF2 points that relax a cluster, with the search for lower states, in the DFT code (113 atoms): 3,706 s on 16 vCPUs (Intel Xeon).", "r²SCAN+rVV10 single points of a cluster lifted off its slab, with the search for lower states, in the DFT code, 2 runs (5 atoms): 948 to 2,589 s each on 8 vCPUs (AMD EPYC 9755, Intel Xeon).", "PBEsol points that relax a cluster, with the search for lower states (first steps chosen on PET-OMat-S v1.0.0, corrected to them), in the DFT code (113 atoms): 560 s on 16 vCPUs (AMD EPYC).", "rev-vdW-DF2 points that relax a cluster, with the search for lower states (first steps chosen on PET-OMat-S v1.0.0, corrected to them), in the DFT code (113 atoms): 1,387 s on 16 vCPUs (Intel Xeon)."]}